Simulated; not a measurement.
{"formula": "CsMoSbO6", "space_group": "Ima2", "property": "orbital make-up of the electronic states", "method": {"name": "r²SCAN, with Löwdin's projections of the states", "program": "our DFT code", "known_error": "In our tests on 61 crystals, our DFT code and VASP agreed within 0.05 eV on a centre and 1 point on a share nine times in ten, but another choice of orbitals often changes a share by 10 to 60% of itself, and typically moves a centre by 0.1 eV, or by 0.3 for an early metal's d and 0.7 for a metal's p."}, "notes": ["Our DFT code projects the states on free atoms' orbitals, made orthogonal by Löwdin's method, and our own script averages over energy, so counts and shares are approximate.", "A shell's centre is the mean energy of the middle 80% of its filled states, over all its element's atoms, and its marks are the means around their 10% and 90% points. Its count includes its share of the bonds, so a formally empty shell has one too.", "What a shell has below the lowest energy that is counted, as in the 2s bands of N, O and F, is left out, so its count can be short.", "Energies are from the valence-band top, and states are counted down to −12 eV, or −17 for Cs 5p and Sb 5s. A shell may have gaps between its marks, so its centre is a mean and needn't be a level. Weight in a distant band can pull a mark far out, and the centre too.", "The shares of the highest filled and the lowest empty state are means over any states that are degenerate with them. Those within 0.3 eV can differ, since a flatter band nearby can outweigh that state.", "The rest of the states lies in shells that aren't named, such as most elements' outer s, or in no orbital, as between the atoms. Most metals' empty p shells aren't projected on, so their neighbours' counts and shares take in part of that weight.", "The empty d shell of Cs isn't projected on, so the other atoms' shares take in part of that weight.", "These states are calculated without spin–orbit coupling, which would split Cs 5p and Sb 5p.", "The remaining notes are on the crystal's structure and ground state.", "The gap in r²SCAN is typically 20 to 30% too narrow, by our tests."], "values": {"filled_shells": {"Cs 5p": {"electrons_per_atom": 6.0, "centre_eV": -5.95, "lower_mark_eV": -6.2, "upper_mark_eV": -5.0}, "Mo 4d": {"electrons_per_atom": 3.4, "centre_eV": -4.21, "lower_mark_eV": -6.0, "upper_mark_eV": -2.3}, "Sb 5s": {"electrons_per_atom": 0.6, "centre_eV": -8.03, "lower_mark_eV": -8.9, "upper_mark_eV": -5.2}, "Sb 5p": {"electrons_per_atom": 1.0, "centre_eV": -4.68, "lower_mark_eV": -6.3, "upper_mark_eV": -2.1}, "O 2p": {"electrons_per_atom": 4.9, "centre_eV": -2.22, "lower_mark_eV": -5.4, "upper_mark_eV": -0.5}}, "shares_within_0.3_eV_of_the_valence_band_top_percent": {"O 2p": 97, "Mo 4d": 1, "the rest": 2}, "shares_within_0.3_eV_of_the_conduction_band_bottom_percent": {"Mo 4d": 53, "O 2p": 31, "Sb 5s": 6, "Sb 5p": 2, "the rest": 7}, "shares_of_the_highest_filled_state_percent": {"O 2p": 97, "Mo 4d": 1, "the rest": 2}, "shares_of_the_lowest_empty_state_percent": {"Mo 4d": 51, "O 2p": 29, "Sb 5s": 9, "Sb 5p": 4, "the rest": 7}}, "structure": {"cell": {"a": 7.192, "b": 10.185, "c": 7.553}, "sites": [["Cs", "4b", 0.25, 0.1291, 0], ["Mo", "4b", 0.25, 0.7381, 0.2644], ["Sb", "4a", 0, 0, 0.4785], ["O", "4b", 0.25, 0.0745, 0.4772], ["O", "4b", 0.25, 0.6802, 0.481], ["O", "8c", 0.0651, 0.6279, 0.167], ["O", "8c", 0.0649, 0.6307, 0.7937]], "relaxed_in": "r²SCAN", "starting_structure": "a guess, made by putting other elements into another crystal's structure, and relaxing or resizing it with learned potentials"}, "ground_state": {"method": "r²SCAN", "program": "our DFT code", "energy_above_hull_meV_per_atom": 0, "magnetic_order": "none"}, "notes_on_the_results": {"notes": ["The highest energy at which Cs 5p holds most of the states is −5.74 eV, with no empty range between that and the next filled states."]}, "run_times": {"this_property": ["Our DFT code, r²SCAN single point with density of states (18 atoms, 5×5×5 k-mesh, 10×10×10 k-mesh for the density of states): 76 s on 16 vCPUs (Intel Xeon)."]}}